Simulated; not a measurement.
{"material": "amorphous Al₃₂Si₃₂Ta₂₂Y₁₄ oxide", "family": "silicate, aluminate and oxynitride glasses", "design": {"Al": 32, "Mg": 0, "Sr": 0, "La": 0, "Y": 14, "Sc": 0, "Ta": 22, "Ti": 0, "nitrogen": 0}, "nominal_atomic_percent": {"Al": 11.11, "Si": 11.11, "Ta": 7.64, "Y": 4.86, "O": 65.28}, "method": "One small cell of this glass, which a learned potential quenched from the melt. r²SCAN in the DFT code relaxed the atoms without spin, in a cell whose volume the potential had set, and HSE06 was run on the result. A gap lies between a cell's highest filled and lowest empty levels at Γ, so tail and defect states count. The formation energy is from the elements' crystals and O₂ and N₂ molecules, with no correction. The quench is many orders of magnitude faster than any real melt's, and the glass has no hydrogen or pores, so a deposited film may be denser or lighter. This composition may crystallise or unmix when it is really melted.", "check_against_measurements": "None of these values has been checked against measurements.", "atoms_in_the_cell": {"Al": 9, "O": 53, "Si": 8, "Ta": 7, "Y": 4}, "shows_crystalline_order": false, "formation_energy_ev_per_atom": -3.104, "r2scan_gap_ev": 4.033, "hse06_gap_ev": 5.144, "relaxation": {"converged": true, "steps": 8, "energy_change_ev": -0.183, "largest_force_left_ev_per_angstrom": 0.032}, "structure_from_the_learned_potential": {"cubic_cell_side_angstrom": 10.387, "positions_angstrom": {"Al": [[1.479, 9.793, 10.29], [1.663, 0.354, 7.806], [1.319, 5.025, 0.637], [3.649, 7.302, 0.115], [3.893, 6.864, 7.618], [7.715, 8.175, 9.653], [8.906, 2.376, 3.22], [8.04, 0.003, 4.632], [4.5, 3.595, 2.84]], "O": [[3.048, 5.559, 0.761], [3.819, 8.125, 6.253], [4.669, 5.61, 6.554], [9.65, 9.732, 4.292], [8.677, 4.189, 8.477], [3.064, 2.823, 6.172], [1.718, 9.08, 4.28], [0.971, 4.589, 9.287], [4.009, 9.619, 3.058], [3.941, 8.412, 8.946], [5.807, 3.178, 6.51], [8.745, 1.11, 2.016], [5.723, 4.58, 1.728], [5.426, 0.341, 0.637], [4.0, 2.947, 1.068], [8.797, 1.754, 7.638], [10.31, 6.708, 8.298], [8.518, 0.705, 9.925], [0.96, 3.337, 1.121], [0.199, 2.761, 3.561], [2.164, 1.301, 2.35], [3.108, 0.154, 0.115], [3.803, 3.323, 8.845], [4.86, 4.449, 4.366], [0.364, 6.13, 1.532], [0.016, 9.685, 0.955], [7.536, 10.02, 6.298], [7.99, 3.858, 3.058], [5.253, 7.429, 3.829], [7.437, 6.465, 2.329], [5.126, 7.846, 1.042], [7.543, 6.515, 9.442], [2.648, 3.745, 3.233], [0.997, 0.386, 6.227], [2.285, 6.073, 7.353], [3.448, 0.578, 7.867], [2.554, 6.694, 3.962], [1.195, 9.099, 8.558], [0.976, 1.065, 9.251], [2.197, 8.235, 0.663], [0.106, 8.341, 6.303], [7.279, 5.064, 5.714], [0.412, 4.538, 6.584], [6.215, 4.214, 9.43], [5.833, 1.071, 8.21], [7.947, 8.909, 0.908], [8.92, 8.891, 8.476], [4.316, 6.102, 9.241], [8.269, 1.752, 4.723], [8.195, 4.498, 0.609], [4.921, 1.888, 3.154], [7.058, 9.478, 3.446], [6.488, 9.241, 8.995]], "Si": [[0.513, 9.569, 5.277], [8.866, 10.32, 0.944], [0.869, 5.433, 7.876], [5.735, 4.678, 5.733], [7.359, 4.853, 1.993], [10.325, 8.252, 7.894], [1.476, 2.772, 2.588], [7.676, 4.929, 9.481]], "Ta": [[4.013, 0.806, 1.948], [4.703, 10.114, 9.336], [3.573, 8.187, 4.42], [4.324, 2.339, 7.385], [4.513, 4.395, 10.286], [7.675, 0.316, 8.009], [6.38, 8.049, 2.447]], "Y": [[0.869, 7.909, 2.354], [8.72, 3.537, 6.228], [9.949, 2.65, 9.65], [2.601, 4.802, 5.285]]}}, "structure_relaxed_by_dft": {"cubic_cell_side_angstrom": 10.387, "positions_angstrom": {"Al": [[1.496, 9.816, 10.267], [1.687, 0.397, 7.784], [1.314, 5.031, 0.664], [3.653, 7.313, 0.122], [3.888, 6.822, 7.61], [7.717, 8.192, 9.658], [8.891, 2.336, 3.222], [8.067, 10.363, 4.618], [4.466, 3.573, 2.815]], "O": [[3.053, 5.558, 0.776], [3.803, 8.102, 6.258], [4.639, 5.576, 6.514], [9.693, 9.745, 4.255], [8.64, 4.204, 8.462], [3.07, 2.808, 6.212], [1.76, 9.083, 4.3], [0.952, 4.626, 9.304], [4.03, 9.578, 3.039], [3.942, 8.448, 8.981], [5.823, 3.179, 6.519], [8.717, 1.051, 2.048], [5.719, 4.582, 1.729], [5.428, 0.325, 0.646], [3.976, 2.953, 1.053], [8.802, 1.759, 7.641], [10.324, 6.738, 8.298], [8.536, 0.733, 9.925], [0.941, 3.337, 1.127], [0.189, 2.714, 3.55], [2.163, 1.278, 2.341], [3.119, 0.169, 0.085], [3.778, 3.38, 8.847], [4.834, 4.4, 4.359], [0.377, 6.142, 1.57], [0.027, 9.716, 0.915], [7.59, 10.031, 6.31], [7.985, 3.822, 3.04], [5.254, 7.388, 3.869], [7.458, 6.436, 2.389], [5.137, 7.791, 1.075], [7.528, 6.538, 9.42], [2.628, 3.725, 3.229], [1.014, 0.428, 6.206], [2.271, 6.051, 7.34], [3.483, 0.601, 7.86], [2.573, 6.671, 3.983], [1.211, 9.139, 8.533], [1.003, 1.12, 9.215], [2.18, 8.236, 0.663], [0.103, 8.386, 6.291], [7.257, 5.068, 5.659], [0.369, 4.531, 6.617], [6.191, 4.248, 9.446], [5.873, 1.098, 8.222], [7.965, 8.896, 0.914], [8.938, 8.915, 8.487], [4.307, 6.121, 9.23], [8.254, 1.738, 4.735], [8.193, 4.532, 0.599], [4.901, 1.874, 3.116], [7.066, 9.431, 3.476], [6.496, 9.255, 9.002]], "Si": [[0.546, 9.597, 5.262], [8.862, 10.315, 0.923], [0.855, 5.442, 7.882], [5.725, 4.661, 5.705], [7.36, 4.832, 1.994], [10.341, 8.282, 7.884], [1.47, 2.741, 2.577], [7.656, 4.953, 9.483]], "Ta": [[4.005, 0.749, 1.965], [4.725, 10.135, 9.341], [3.555, 8.158, 4.438], [4.342, 2.377, 7.408], [4.506, 4.401, 10.32], [7.699, 0.312, 8.014], [6.365, 7.988, 2.497]], "Y": [[0.81, 7.959, 2.324], [8.675, 3.551, 6.236], [9.946, 2.653, 9.613], [2.631, 4.78, 5.287]]}}, "run_times": ["a learned potential's quench at 7 K/ps in LAMMPS, 4 melts to a run, 4 runs (397 to 400 atoms): 3,955 to 4,462 s each on 4 vCPUs (AMD EPYC).", "a learned potential's quench of 6 small cells in LAMMPS (78 atoms): 250 s on 4 vCPUs (AMD EPYC).", "r²SCAN relaxation, 6 runs (78 to 83 atoms): 28 to 87 s each on 16 vCPUs (AMD EPYC).", "r²SCAN single point, 6 runs (78 to 83 atoms): 6 to 11 s each on 16 vCPUs (AMD EPYC).", "HSE06 single point, 6 runs (78 to 83 atoms): 14 to 30 s each on 16 vCPUs (AMD EPYC, Intel Xeon)."]}